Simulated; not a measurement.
{"formula": "Ca6CrN5", "space_group": "P6_3/mcm", "property": "orbital make-up of the electronic states", "method": {"name": "r²SCAN, with Löwdin's projections of the states", "program": "our DFT code", "known_error": "In our tests on 61 crystals, our DFT code and VASP agreed within 0.05 eV on a centre and 1 point on a share nine times in ten, but another choice of orbitals often changes a share by 10 to 60% of itself, and typically moves a centre by 0.1 eV, or by 0.3 for an early metal's d and 0.7 for a metal's p."}, "notes": ["Our DFT code projects the states on free atoms' orbitals, made orthogonal by Löwdin's method, and our own script averages over energy, so counts and shares are approximate.", "A shell's centre is the mean energy of the middle 80% of its filled states, over all its element's atoms, and its marks are the means around their 10% and 90% points. Its count includes its share of the bonds, so a formally empty shell has one too.", "What a shell has below the lowest energy that is counted, as in the 2s bands of N, O and F, is left out, so its count can be short.", "Energies are from the valence-band top, and states are counted down to −12 eV. A shell may have gaps between its marks, so its centre is a mean and needn't be a level. Weight in a distant band can pull a mark far out, and the centre too.", "The shares of the highest filled and the lowest empty state are means over any states that are degenerate with them. Those within 0.3 eV can differ, since a flatter band nearby can outweigh that state.", "The rest of the states lies in shells that aren't named, such as most elements' outer s, or in no orbital, as between the atoms. Most metals' empty p shells aren't projected on, so their neighbours' counts and shares take in part of that weight.", "The empty d shell of Ca is projected on for the shares, and not for the counts.", "The d shell of Ca is wide enough to take in part of the neighbours' states, so its weight in the filled states can be too high.", "The remaining notes are on the crystal's structure and ground state.", "r²SCAN can choose the wrong magnetic order, or give one to a crystal that really has none."], "caution": "The crystal's structure or ground state is in some doubt; see the notes after the results.", "values": {"filled_shells": {"Cr 3d": {"electrons_per_atom": 4.7, "centre_eV": -2.92, "lower_mark_eV": -4.7, "upper_mark_eV": -0.4}, "N 2p": {"electrons_per_atom": 4.7, "centre_eV": -2.74, "lower_mark_eV": -4.3, "upper_mark_eV": -1.7}}, "shares_within_0.3_eV_of_the_valence_band_top_percent": {"Cr 3d": 54, "N 2p": 31, "Ca 3d": 11, "the rest": 4}, "shares_within_0.3_eV_of_the_conduction_band_bottom_percent": {"Cr 3d": 44, "Ca 3d": 25, "N 2p": 20, "the rest": 11}, "shares_of_the_highest_filled_state_percent": {"Cr 3d": 54, "N 2p": 33, "Ca 3d": 9, "the rest": 5}, "shares_of_the_lowest_empty_state_percent": {"Ca 3d": 37, "Cr 3d": 35, "N 2p": 18, "the rest": 11}}, "structure": {"cell": {"a": 6.223, "c": 12.244}, "sites": [["Ca", "12k", 0.3975, 0, 0.1186], ["Cr", "2a", 0, 0, 0.25], ["N", "4d", "1/3", "2/3", 0], ["N", "6g", 0.7142, 0, 0.25]], "relaxed_in": "r²SCAN", "starting_structure": "a guess, made by putting other elements into another crystal's structure, and relaxing or resizing it with learned potentials"}, "ground_state": {"method": "r²SCAN", "program": "our DFT code", "energy_above_hull_meV_per_atom": 18, "magnetic_order": "antiferromagnetic"}, "notes_on_the_results": {"notes": ["The remaining notes are on the crystal's structure and ground state.", "A distortion to a lower symmetry strains the crystal by up to 0.6% and shifts atoms by up to 0.09 Å, which is averaged out in the structure that is given.", "Without a U, the gap in r²SCAN of a compound with moments on an open d shell can be several times too narrow."]}, "run_times": {"this_property": ["Our DFT code, r²SCAN single point with density of states, 2 runs (48 atoms, 45 k-points, 225-point k-mesh for the density of states, spin-polarised): 5.4 to 6.2 min each on 16 vCPUs (AMD EPYC).", "Of these, the runs added for the analysis of the shells (methods run: r²SCAN) used 87 vCPU-minutes.", "Of these, the runs added for the analysis of the band edges (methods run: r²SCAN) used 1.7 vCPU-hours.", "A calculation may also rest on runs that weren't added for it."]}}